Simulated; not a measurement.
{"material": "Pmmn Cu₃Al(100) on F-43m GaN(110)", "family": "metals on semiconductors and insulators", "design": {"substrate": "GaN F-43m", "film": "Cu3Al", "fit": 1}, "method": "One abrupt interface between two stoichiometric slabs in vacuum, at 0 K, with the film strained to the substrate. Indices are on the axes of each space group's standard setting. Each crystal was relaxed beforehand in r²SCAN+rVV10 in VASP. The learned potential PET-MAD ranked its faces and endings, and with D3 chose the arrangement, and but for magnetic metals and some other magnets set the film's thinning and inner displacements and each slab's far face, which DFT holds as they are. r²SCAN+rVV10 in our DFT code (PAW, 480 eV, dipole correction) relaxed up to 6 Å on each side of the interface, and the same atoms of each slab alone, for up to three pairs of endings. The values are those of the pair with the highest work of separation less the cost of its two cuts, which is the potential's less what the bare slabs gain in DFT. Band edges are those of the unstrained bulk crystals in HSE06, plus any spin–orbit shift from r²SCAN in VASP, lined up by the atoms' potentials in each slab's middle, and followed to the interface along any field there.", "check_against_measurements": {"summary": "The barriers were compared with published measurements on 249 pairs, whatever face was measured and with a pair's two barriers related by its measured gap, and were 0.45 eV off for electrons and 0.53 for holes (root mean square), with the largest misses on wide gaps. Their differences between two substrates under one metal beat predicting none, though for electrons only narrowly without the gaps of over 5 eV, but those between two metals on one substrate didn't: they were 0.44 eV off against 0.38, though 70% of those measured at 0.2 eV or more had the right sign. The works were compared with those of 62 pairs, mostly from liquid drops on ceramics or glass and then raised by 28% (the median by which the solid metals' calculated surface energies exceed their liquids' measured surface tensions), and were 0.76 J/m² too high on average, most of all on nitrides, SiC and diamond, and their differences were worse than predicting none (1.04 against 0.54 J/m²). The dipole is unchecked. Where two metals' barriers were calculated to differ by 0.65 eV or more, the measured difference was typically a third of that, so a ranking of metals is the calculation's, and may not hold in real contacts. The 25 electron barriers that were calculated at 0.6 eV or less, with 1.5 eV or more for holes, were 0.5 eV too low on average. About a fifth of the library was added after this comparison: most of its magnets, ordered alloys and semimetals, every crystal of over 24 atoms, and those with Pr, Nd or a noble gas. Eleven electron barriers with those metals, seven of them Cr's, were then 0.77 eV off, or 0.43 without Cr on BN, which was 2.2 eV too low. Three more were stopped unfinished.", "properties": {"electron barrier": {"bar": "missed, with an error in a change of substrate of 0.63 eV, against a bar of 0.40 and 1.31 for predicting no change", "least_change_taken_as_resolved": "0.65 eV"}, "hole barrier": {"bar": "missed, with an error in a change of substrate of 0.80 eV, against a bar of 0.40 and 1.71 for predicting no change", "least_change_taken_as_resolved": "0.8 eV"}}, "failed": {"a barrier's change between two metals on one substrate": "an error of 0.44 eV, against a bar of 0.40 and 0.38 for predicting no change", "work of separation": "an error in a change of 1.04 J/m², against a bar of 0.45 and 0.54 for predicting no change"}}, "known_limit": "Against measurements of liquid metals on crystals with a gap, this method's works of separation did worse than predicting no change. They are those of ideal, clean faces, and can be many times the measured ones, above all on diamond, SiC and nitrides. Our DFT code often warns that a k-mesh, which is shifted off Γ, lacks the crystal's symmetry. For 107 bulk crystals with that warning, the HSE06 gaps were within 0.1 eV of VASP's. Its effect on the slabs is untested.", "warnings": ["Nothing tests how far the two crystals would react in time, or whether this interface could be grown. Other faces, endings or oxygen contents can give very different values."], "substrate": {"formula": "GaN", "space_group": "F-43m", "lattice_lengths_A": [4.497, 4.497, 4.497], "face": "(110)", "cells_in_the_ending": 1, "outer_planes_before_relaxing": "GaN, GaN at 1.6 Å", "on_the_relaxed_bare_face": "each element's outermost atom lies at a depth of 0.0 Å for N and 0.2 Å for Ga", "hse06_gap_eV": 3.0, "r2scan_rvv10_gap_without_spin_orbit_coupling_eV": 2.14, "spin_orbit_coupling_included": true, "bare_ionisation_energy_eV": 6.66, "bare_electron_affinity_eV": 3.66}, "film": {"formula": "Cu3Al", "space_group": "Pmmn", "lattice_lengths_A": [4.175, 5.096, 4.498], "face": "(100)", "cells_in_the_ending": 1, "outer_planes_before_relaxing": "Cu₃Al, Cu₃Al at 2.1 Å", "on_the_relaxed_bare_face": "each element's outermost atom lies at a depth of 0.0 Å for Al and 0.1 Å for Cu", "note": "The lattice lengths are the unstrained crystal's, and the bare levels the strained film's.", "bare_work_function_eV": 4.89}, "fit": "3 cells of Cu₃Al(100) on 5 of GaN(110), with [001] along [001], in 71.5 Å² and 192 atoms; the film is strained by +4.0% and +0.0% in the plane and −0.9% along its normal", "values": {"electron_barrier_eV": 1.13, "hole_barrier_eV": 1.87, "work_of_separation_J_per_m2": 2.19, "shortest_distance_across_A": 1.87, "interface_dipole_eV": 0.1}, "standard_errors": {}, "definitions": {"electron_barrier_eV": "The substrate's conduction edge less the Fermi level.", "hole_barrier_eV": "The Fermi level less the substrate's valence edge.", "work_of_separation_J_per_m2": "The energy to part the interface into two relaxed slabs, with the film still strained.", "shortest_distance_across_A": "The shortest distance between an atom of the substrate and one of the film.", "interface_dipole_eV": "How far joining raises the film's levels against the substrate's, from where a common vacuum level puts them."}, "search": ["the learned potential PET-MAD, with D3's dispersion, relaxed 32 placings, and has a work of separation of 2.38 J/m² for this one", "GaN ends, before relaxing and in one cell of its face, in GaN, GaN at 1.6 Å", "Cu₃Al ends, before relaxing and in one cell of its face, in Cu₃Al, Cu₃Al at 2.1 Å"], "other_endings": [], "bonding": "shortest distance across 1.87 Å (Al–N, the film's atom first); contacts within 1.17 times their covalent radii and 0.7 Å of both atoms' shortest: Al–N 4.2 per nm² at 1.87–1.97 Å, Cu–N 2.8 per nm² at 2.03 Å, Cu–Ga 9.8 per nm² at 2.38–2.86 Å", "structure": {"cell_A": [[0.0, 4.497, 0.0], [-15.898, 0.0, 0.0], [0.0, 0.0, 43.2]], "symbols": "Ga N Ga N Ga N Ga N Ga N Ga N Ga N Ga N Ga N Ga N Ga N Ga N Ga N Ga N Ga N Ga N Ga N Ga N Ga N Ga N Ga N Ga N Ga N Ga N Ga N Ga N Ga N Ga N Ga N Ga N Ga N Ga N Ga N Ga N Ga N Ga N Ga N Ga N Ga N Ga N Ga N Ga N Ga N Ga N Ga N Ga N Ga N Ga N Ga N Ga N Ga N Ga N Ga N Ga N Ga N Ga N Ga N Ga N Ga N Ga N Cu Cu Cu Al Cu Cu Cu Al Cu Cu Cu Al Cu Cu Cu Al Cu Cu Cu Al Cu Cu Cu Al Cu Cu Cu Al Cu Cu Cu Al Cu Cu Cu Al Cu Cu Cu Al Cu Cu Cu Al Cu Cu Cu Al Cu Cu Cu Al Cu Cu Cu Al Cu Cu Cu Al Cu Cu Cu Al Cu Cu Cu Al Cu Cu Cu Al", "substrate_atoms": 120, "positions_from_the_learned_potential_A": [[-11.13, 2.47, 6.91], [-9.54, 3.36, 6.68], [-12.72, 0.02, 8.24], [-11.13, 1.12, 8.28], [-11.13, 2.26, 9.89], [-12.72, 3.38, 9.86], [-12.72, 0.0, 11.46], [-11.13, 1.12, 11.46], [-11.13, 2.25, 13.05], [-12.72, 3.37, 13.05], [-9.54, 0.0, 14.64], [-11.13, 1.12, 14.64], [-11.13, 2.25, 16.23], [-9.54, 3.37, 16.23], [-12.72, 0.0, 17.82], [-11.13, 1.12, 17.82], [-11.13, 2.25, 19.39], [-12.72, 3.36, 19.4], [-12.72, 4.49, 20.96], [-11.13, 1.11, 20.97], [-11.13, 2.24, 22.55], [-12.72, 3.35, 22.55], [-12.74, 4.46, 24.11], [-11.13, 1.09, 24.1], [-7.95, 2.47, 6.91], [-6.36, 3.36, 6.68], [-9.54, 0.02, 8.24], [-7.95, 1.12, 8.28], [-7.95, 2.26, 9.89], [-9.54, 3.38, 9.86], [-9.54, 0.0, 11.46], [-7.95, 1.12, 11.46], [-7.95, 2.25, 13.05], [-9.54, 3.37, 13.05], [-6.36, 0.0, 14.64], [-7.95, 1.12, 14.64], [-7.95, 2.25, 16.23], [-6.36, 3.37, 16.23], [-9.54, 0.0, 17.82], [-7.95, 1.12, 17.82], [-7.95, 2.25, 19.39], [-9.54, 3.36, 19.4], [-9.54, 4.49, 20.96], [-7.95, 1.12, 20.97], [-7.95, 2.23, 22.56], [-9.54, 3.34, 22.54], [-9.52, 4.46, 24.1], [-7.95, 1.09, 24.1], [-4.77, 2.47, 6.91], [-3.18, 3.36, 6.68], [-6.36, 0.02, 8.24], [-4.77, 1.12, 8.28], [-4.77, 2.26, 9.89], [-6.36, 3.38, 9.86], [-6.36, 0.0, 11.46], [-4.77, 1.12, 11.46], [-4.77, 2.25, 13.05], [-6.36, 3.37, 13.05], [-3.18, 0.0, 14.64], [-4.77, 1.12, 14.64], [-4.77, 2.25, 16.23], [-3.18, 3.37, 16.23], [-6.36, 0.0, 17.82], [-4.77, 1.12, 17.82], [-4.77, 2.25, 19.4], [-6.35, 3.37, 19.4], [-6.36, 0.01, 20.96], [-4.76, 1.14, 21.01], [-4.76, 2.27, 22.59], [-6.36, 3.35, 22.53], [-6.39, 4.45, 24.08], [-4.85, 1.19, 24.23], [-1.59, 2.47, 6.91], [-15.9, 3.36, 6.68], [-3.18, 0.02, 8.24], [-1.59, 1.12, 8.28], [-1.59, 2.26, 9.89], [-3.18, 3.38, 9.86], [-3.18, 0.0, 11.46], [-1.59, 1.12, 11.46], [-1.59, 2.25, 13.05], [-3.18, 3.37, 13.05], [-0.0, 0.0, 14.64], [-1.59, 1.12, 14.64], [-1.59, 2.25, 16.23], [-0.0, 3.37, 16.23], [-3.18, 0.0, 17.82], [-1.59, 1.12, 17.82], [-1.59, 2.25, 19.4], [-3.18, 3.38, 19.42], [-3.18, 0.01, 21.0], [-1.6, 1.14, 21.02], [-1.6, 2.27, 22.59], [-3.18, 3.42, 22.64], [-3.18, 0.06, 24.21], [-1.51, 1.2, 24.23], [-14.31, 2.47, 6.91], [-12.72, 3.36, 6.68], [-15.9, 0.02, 8.24], [-14.31, 1.12, 8.28], [-14.31, 2.26, 9.89], [-15.9, 3.38, 9.86], [0.0, 0.0, 11.46], [-14.31, 1.12, 11.46], [-14.31, 2.25, 13.05], [0.0, 3.37, 13.05], [-12.72, 0.0, 14.64], [-14.31, 1.12, 14.64], [-14.31, 2.25, 16.23], [-12.72, 3.37, 16.23], [0.0, 0.0, 17.82], [-14.31, 1.12, 17.82], [-14.31, 2.25, 19.39], [-0.01, 3.37, 19.4], [-0.0, 0.01, 20.96], [-14.31, 1.12, 20.97], [-14.31, 2.23, 22.56], [-0.01, 3.35, 22.53], [-15.87, 4.45, 24.08], [-14.31, 1.09, 24.11], [-11.11, 3.5, 36.43], [-7.14, 1.25, 36.44], [-9.78, 1.25, 36.44], [-8.46, 3.5, 36.52], [-8.46, 1.97, 34.38], [-7.14, 4.21, 34.39], [-9.77, 4.21, 34.39], [-11.11, 1.95, 34.4], [-11.11, 3.49, 32.35], [-7.13, 1.24, 32.35], [-9.79, 1.24, 32.34], [-8.46, 3.5, 32.34], [-8.46, 1.93, 30.27], [-7.12, 4.23, 30.31], [-9.76, 4.22, 30.32], [-11.11, 1.9, 30.26], [-11.11, 3.5, 28.39], [-7.1, 1.26, 28.11], [-9.78, 1.26, 28.06], [-8.42, 3.47, 28.32], [-8.34, 1.83, 25.96], [-7.1, 4.0, 26.33], [-9.81, 3.87, 26.4], [-11.11, 1.81, 25.84], [-5.81, 3.5, 36.43], [-1.84, 1.25, 36.44], [-4.48, 1.25, 36.44], [-3.16, 3.5, 36.52], [-3.16, 1.97, 34.38], [-1.84, 4.21, 34.39], [-4.47, 4.21, 34.39], [-5.81, 1.95, 34.4], [-5.81, 3.49, 32.35], [-1.83, 1.24, 32.35], [-4.49, 1.24, 32.34], [-3.16, 3.5, 32.34], [-3.16, 1.97, 30.28], [-1.84, 4.24, 30.32], [-4.47, 4.24, 30.32], [-5.82, 1.95, 30.28], [-5.77, 3.51, 28.31], [-1.81, 1.28, 28.19], [-4.51, 1.29, 28.19], [-3.16, 3.56, 28.31], [-3.16, 2.11, 26.25], [-1.83, 4.2, 26.26], [-4.49, 4.2, 26.28], [-5.67, 2.0, 25.84], [-0.51, 3.5, 36.43], [-12.43, 1.25, 36.44], [-15.07, 1.25, 36.44], [-13.76, 3.5, 36.52], [-13.76, 1.97, 34.38], [-12.44, 4.21, 34.39], [-15.07, 4.21, 34.39], [-0.51, 1.95, 34.4], [-0.51, 3.49, 32.35], [-12.43, 1.24, 32.35], [-15.09, 1.24, 32.34], [-13.76, 3.5, 32.34], [-13.75, 1.93, 30.27], [-12.46, 4.22, 30.31], [-15.09, 4.23, 30.31], [-0.5, 1.96, 30.28], [-0.55, 3.5, 28.3], [-12.44, 1.26, 28.06], [-15.12, 1.25, 28.12], [-13.8, 3.46, 28.31], [-13.89, 1.86, 25.96], [-12.4, 3.88, 26.39], [-15.12, 4.02, 26.32], [-0.65, 2.0, 25.83]], "relaxed_positions_A": [[-11.13, 2.47, 6.91], [-9.54, 3.36, 6.68], [-12.72, 0.02, 8.24], [-11.13, 1.12, 8.28], [-11.13, 2.26, 9.89], [-12.72, 3.38, 9.86], [-12.72, 0.0, 11.46], [-11.13, 1.12, 11.46], [-11.13, 2.25, 13.05], [-12.72, 3.37, 13.05], [-9.54, 0.0, 14.64], [-11.13, 1.12, 14.64], [-11.13, 2.25, 16.23], [-9.54, 3.37, 16.23], [-12.72, 0.0, 17.82], [-11.13, 1.12, 17.82], [-11.13, 2.25, 19.4], [-12.72, 3.37, 19.39], [-12.72, 4.5, 20.98], [-11.13, 1.11, 20.97], [-11.13, 2.24, 22.55], [-12.72, 3.34, 22.54], [-12.72, 4.44, 24.13], [-11.12, 1.09, 24.09], [-7.95, 2.47, 6.91], [-6.36, 3.36, 6.68], [-9.54, 0.02, 8.24], [-7.95, 1.12, 8.28], [-7.95, 2.26, 9.89], [-9.54, 3.38, 9.86], [-9.54, 0.0, 11.46], [-7.95, 1.12, 11.46], [-7.95, 2.25, 13.05], [-9.54, 3.37, 13.05], [-6.36, 0.0, 14.64], [-7.95, 1.12, 14.64], [-7.95, 2.25, 16.23], [-6.36, 3.37, 16.23], [-9.54, 0.0, 17.82], [-7.95, 1.12, 17.82], [-7.95, 2.25, 19.4], [-9.54, 3.37, 19.39], [-9.54, 4.5, 20.97], [-7.95, 1.12, 20.97], [-7.95, 2.23, 22.57], [-9.54, 3.34, 22.54], [-9.53, 4.44, 24.13], [-7.96, 1.08, 24.1], [-4.77, 2.47, 6.91], [-3.18, 3.36, 6.68], [-6.36, 0.02, 8.24], [-4.77, 1.12, 8.28], [-4.77, 2.26, 9.89], [-6.36, 3.38, 9.86], [-6.36, 0.0, 11.46], [-4.77, 1.12, 11.46], [-4.77, 2.25, 13.05], [-6.36, 3.37, 13.05], [-3.18, 0.0, 14.64], [-4.77, 1.12, 14.64], [-4.77, 2.25, 16.23], [-3.18, 3.37, 16.23], [-6.36, 0.0, 17.82], [-4.77, 1.12, 17.82], [-4.76, 2.25, 19.41], [-6.35, 3.37, 19.4], [-6.36, 0.02, 20.97], [-4.76, 1.14, 21.01], [-4.76, 2.28, 22.6], [-6.36, 3.35, 22.53], [-6.39, 4.44, 24.1], [-4.86, 1.19, 24.2], [-1.59, 2.47, 6.91], [-15.9, 3.36, 6.68], [-3.18, 0.02, 8.24], [-1.59, 1.12, 8.28], [-1.59, 2.26, 9.89], [-3.18, 3.38, 9.86], [-3.18, 0.0, 11.46], [-1.59, 1.12, 11.46], [-1.59, 2.25, 13.05], [-3.18, 3.37, 13.05], [0.0, 0.0, 14.64], [-1.59, 1.12, 14.64], [-1.59, 2.25, 16.23], [0.0, 3.37, 16.23], [-3.18, 0.0, 17.82], [-1.59, 1.12, 17.82], [-1.59, 2.25, 19.41], [-3.18, 3.38, 19.42], [-3.18, 0.02, 21.01], [-1.6, 1.14, 21.01], [-1.59, 2.28, 22.6], [-3.18, 3.43, 22.65], [-3.18, 0.08, 24.26], [-1.49, 1.2, 24.2], [-14.31, 2.47, 6.91], [-12.72, 3.36, 6.68], [-15.9, 0.02, 8.24], [-14.31, 1.12, 8.28], [-14.31, 2.26, 9.89], [-15.9, 3.38, 9.86], [0.0, 0.0, 11.46], [-14.31, 1.12, 11.46], [-14.31, 2.25, 13.05], [0.0, 3.37, 13.05], [-12.72, 0.0, 14.64], [-14.31, 1.12, 14.64], [-14.31, 2.25, 16.23], [-12.72, 3.37, 16.23], [0.0, 0.0, 17.82], [-14.31, 1.12, 17.82], [-14.31, 2.25, 19.4], [-0.01, 3.37, 19.4], [-0.0, 0.02, 20.97], [-14.31, 1.12, 20.97], [-14.3, 2.23, 22.57], [0.01, 3.35, 22.53], [-15.86, 4.44, 24.1], [-14.29, 1.08, 24.11], [-11.11, 3.48, 36.5], [-7.14, 1.23, 36.5], [-9.78, 1.23, 36.5], [-8.46, 3.48, 36.59], [-8.47, 1.95, 34.45], [-7.15, 4.19, 34.46], [-9.78, 4.19, 34.46], [-11.11, 1.93, 34.47], [-11.11, 3.47, 32.41], [-7.13, 1.22, 32.41], [-9.79, 1.22, 32.41], [-8.46, 3.48, 32.41], [-8.48, 1.9, 30.32], [-7.14, 4.21, 30.36], [-9.76, 4.2, 30.36], [-11.11, 1.88, 30.3], [-11.12, 3.51, 28.43], [-7.11, 1.24, 28.15], [-9.8, 1.25, 28.07], [-8.42, 3.45, 28.33], [-8.3, 1.79, 25.97], [-7.03, 3.95, 26.36], [-9.82, 3.82, 26.4], [-11.12, 1.76, 25.84], [-5.81, 3.48, 36.5], [-1.84, 1.23, 36.5], [-4.48, 1.23, 36.5], [-3.16, 3.48, 36.59], [-3.17, 1.95, 34.45], [-1.85, 4.19, 34.46], [-4.48, 4.19, 34.46], [-5.82, 1.93, 34.47], [-5.81, 3.47, 32.41], [-1.84, 1.22, 32.41], [-4.49, 1.22, 32.41], [-3.16, 3.48, 32.41], [-3.16, 1.92, 30.35], [-1.84, 4.22, 30.39], [-4.49, 4.22, 30.39], [-5.83, 1.93, 30.35], [-5.77, 3.48, 28.39], [-1.78, 1.23, 28.26], [-4.54, 1.24, 28.26], [-3.16, 3.5, 28.4], [-3.17, 2.0, 26.39], [-1.88, 4.12, 26.35], [-4.46, 4.11, 26.36], [-5.62, 1.94, 25.85], [-0.51, 3.48, 36.5], [-12.44, 1.23, 36.5], [-15.08, 1.23, 36.5], [-13.76, 3.48, 36.59], [-13.77, 1.95, 34.45], [-12.45, 4.19, 34.46], [-15.08, 4.19, 34.46], [-0.52, 1.93, 34.47], [-0.52, 3.47, 32.41], [-12.43, 1.22, 32.41], [-15.09, 1.22, 32.41], [-13.76, 3.48, 32.41], [-13.75, 1.9, 30.32], [-12.47, 4.2, 30.36], [-15.09, 4.21, 30.36], [-0.5, 1.93, 30.35], [-0.56, 3.48, 28.39], [-12.43, 1.25, 28.07], [-15.12, 1.24, 28.15], [-13.81, 3.45, 28.33], [-13.93, 1.8, 25.97], [-12.41, 3.82, 26.4], [-15.2, 3.96, 26.36], [-0.71, 1.94, 25.85]], "largest_force_eV_per_A": 0.051}, "run_times": ["structure search with the learned potential PET-MAD and D3 (192 atoms): 259 s on 16 vCPUs (Intel Xeon).", "r²SCAN+rVV10 potentials and edges of a bulk crystal in our DFT code (2 atoms): 6 s on 16 vCPUs (AMD EPYC).", "HSE06 band edges of a bulk crystal in our DFT code (2 atoms): 4 s on 16 vCPUs (AMD EPYC).", "r²SCAN+rVV10 relaxation of a slab in our DFT code, 3 runs (72 to 192 atoms): 115 to 1,670 s each on 16 vCPUs (Intel Xeon).", "r²SCAN+rVV10 single point of a slab in our DFT code, 3 runs (72 to 192 atoms): 125 to 466 s each on 16 vCPUs (AMD EPYC, Intel Xeon)."]}